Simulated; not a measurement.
{"formula": "Ba4As2S", "space_group": "I-42d", "property": "band gap", "method": {"name": "HSE06, without phonons or spin–orbit coupling, but for the values that name the coupling", "program": "dft", "known_error": "In our tests on 150 semiconductors to which it gave 1 to 4 eV, HSE06 missed the measured gap by 0.3 eV on average, and was up to about 1 eV too narrow in ionic ones."}, "notes": ["HSE06's band edges were sought on its k-mesh, at points where the ground state's bands lie at or near their edges, and where its own levels pointed to a narrower gap. So a place that symmetry doesn't fix is usually taken from those bands, and is only rough.", "In our tests on 16 gaps under 4 eV, HSE06 with the coupling was 0.2 eV narrower than measured on average, and it can be 1 eV narrower in an ionic crystal.", "Coordinates of k are in the reciprocal axes of the conventional cell."], "structure": {"cell": {"a": 9.819, "c": 9.806}, "sites": [["Ba", "16e", 0.0692, 0.1837, 0.3083], ["As", "8d", 0.3729, 0.25, 0.125], ["S", "4a", 0, 0, 0]], "relaxed_in": "r²SCAN+rVV10", "starting_structure": "a guess, made by putting other elements into another crystal's structure, and relaxing or resizing it with learned potentials"}, "values": {"band_gap_eV": 1.78, "gap_type": "indirect, but nearly direct", "valence_top_at": "near k = (0.4, 0, 0)", "conduction_bottom_at": "Γ", "least_direct_gap_eV": 1.79, "least_direct_gap_at": "Γ", "band_gap_with_spin_orbit_eV": 1.72}, "ground_state": {"method": "r²SCAN+rVV10", "program": "dft", "energy_above_hull_meV_per_atom": 0, "band_gap_eV": 1.43, "magnetic_order": "none"}, "notes_on_the_results": {"notes": ["At their nearest, the two edges' k-points lie 0.26 Å⁻¹ apart.", "The gap with spin–orbit coupling is HSE06's, less the 0.06 eV that the coupling takes from the gap in r²SCAN on this structure."]}, "run_times": {"this_property": ["HSE06 single point with band energies (14 atoms, 32 k-points, bands at 1 k-point): 58 s on 16 vCPUs (AMD EPYC).", "r²SCAN single point, 2 runs (14 atoms): 18 s (3×3×3 k-mesh) and 38 s (5×5×5 k-mesh) on 4 vCPUs (AMD EPYC).", "r²SCAN single point with band energies (14 atoms, 3×3×3 k-mesh, bands at 38 k-points): 15 s on 16 vCPUs (AMD EPYC).", "r²SCAN single point with band energies (14 atoms, 3×3×3 k-mesh, bands at 12 k-points): 21 s on 4 vCPUs (AMD EPYC).", "r²SCAN+SOC single point with band energies (14 atoms, 3×3×3 k-mesh, with a search for the band edges over many further k-points): 62 s on 16 vCPUs (AMD EPYC).", "Together these used 41 vCPU-minutes.", "Of these, the runs added for a study of the band edges with spin–orbit coupling (methods run: r²SCAN, r²SCAN+SOC) used 26 vCPU-minutes.", "A calculation may also rest on runs that weren't added for it."]}}